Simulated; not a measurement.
{"formula": "NaGd(SO4)2", "space_group": "P2_1/m", "property": "magnetic ground state among collinear orders", "method": {"name": "r²SCAN", "program": "dft", "known_error": "On compounds whose moments are Gd's in our tests, it told rightly whether a magnet has a net moment or is an antiferromagnet in 74 of 88, and gave a net moment to 14 of the 68 antiferromagnets. Its competing phases and elements may have used any of our builds. Put on one zero, their energies agreed within 0.13 meV per atom in nine of ten, but about one magnetic run in fifty ended in another state."}, "notes": ["The moments are spins alone, and a site's is that within a sphere whose radius is about 0.4 of its atom's shortest bond.", "The gap in r²SCAN is typically 20 to 30% too narrow, by our tests."], "caution": "Some of these results are doubtful; see the notes after them.", "values": {"magnetic_order": "ferromagnetic", "kind_of_order_is_decided_in_this_method": false, "net_moment_μB_per_formula_unit": 7.0, "magnetisation_T": 0.53, "site_moments_μB": {"Gd": 6.87}, "list_of_orders": [{"order": "spins opposed in all of the Gd–Gd pairs at 4.71 Å, none at 5.25 Å and none at 6.97 Å", "energy_meV_per_magnetic_atom": -0.1}, {"order": "spins opposed in all of the Gd–Gd pairs at 4.71 Å, none at 5.25 Å and half at 6.97 Å", "energy_meV_per_magnetic_atom": -0.1}, {"order": "spins opposed in all of the Gd–Gd pairs at 4.71 Å, half at 5.25 Å and 3/4 at 6.97 Å", "energy_meV_per_magnetic_atom": -0.1}, {"order": "spins opposed in none of the Gd–Gd pairs at 4.71 Å, all at 5.25 Å and half at 6.97 Å", "energy_meV_per_magnetic_atom": -0.1}, {"order": "parallel spins", "energy_meV_per_magnetic_atom": 0}]}, "structure": {"cell": {"a": 4.707, "b": 6.968, "c": 9.531, "beta": 97.14}, "sites": [["Na", "2e", 0.1418, 0.25, 0.343], ["Gd", "2e", 0.1536, 0.25, 0.8174], ["S", "2e", 0.6419, 0.25, 0.0725], ["S", "2e", 0.6677, 0.25, 0.5824], ["O", "2e", 0.3276, 0.25, 0.0696], ["O", "2e", 0.3645, 0.25, 0.6115], ["O", "2e", 0.6762, 0.25, 0.431], ["O", "2e", 0.6957, 0.25, 0.9204], ["O", "4f", 0.1814, 0.5814, 0.3458], ["O", "4f", 0.2286, 0.579, 0.8556]], "relaxed_in": "r²SCAN", "starting_structure": "a guess, made by putting other elements into another crystal's structure, and relaxing or resizing it with learned potentials"}, "ground_state": {"method": "r²SCAN", "program": "dft", "energy_above_hull_meV_per_atom": 0}, "notes_on_the_results": {"notes": ["By their coarse meshes of k-points, the list's energies can be several meV off.", "The lowest orders that were compared lie within 1 meV per magnetic atom of each other, so in this method the crystal would order only below about 10 K, if at all, unless other pairs of spins couple more strongly.", "The magnetic order is undecided, since the lowest states are too close to rank with confidence. One of them has opposed spins and no net moment, and the values are for another.", "No state is clearly lower than this one, of those found from ten collinear starts. The list's distances and energies, per Gd, are from rougher runs with fewer k-points, on the structure relaxed from parallel spins. With the two compared states relaxed and with the full k-points, the lowest of them lies 0.1 meV per Gd below this state, which is too little to count. The list leaves out further states, from −0.1 up."]}}